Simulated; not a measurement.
{"title": "Ordered monolayers of R–C≡CH (R = dodecyl) on bare Mo(110)", "method": "Plane-wave PAW DFT in VASP 6.6.1, at 0 K with no vibrations. rev-vdW-DF2 relaxed the structures, and r²SCAN+rVV10, optB88-vdW and BEEF-vdW are single points on those. The three vdW-DFs use VASP's recommended PAW datasets at 500 eV, and r²SCAN+rVV10 harder ones at 600 eV. The single points have real-space projectors, a dipole correction and on a metal a finer mesh of k-points than the relaxations. Smearing is Gaussian, of 0.15 eV on a metal and otherwise 0.03, and energies are extrapolated to none. At each density, rigid molecules with extended chains were packed from random starts, the learned potential PET-MAD-S with D3 relaxed and varied the best of those, and DFT relaxed the lowest few. The free molecule is the lowest of up to four conformers, with its chain extended.", "known_errors": "This kind of calculation missed our marks against measured monolayers, each of which was compared at its measured density, or else at the one with the lowest energy per molecule. For 33 layers the change of work function was off by 0.5 to 0.6 eV (69 to 87%, by the functional), mostly too negative, which is about as poor as guessing one value. Only 8 of those were measured from a clean face, and there rev-vdW-DF2 was off by 0.4 eV (56%). The tilts of 22 were off by 23° (109%), mostly too large. The thicknesses of 13 were off by 18%, and the densities of 18 by 19%, both mostly too small. The energies are unchecked. A second, harder search of 55 random layers found a packing over 0.1 eV lower for 3 of them, by up to 0.3 eV (16%). It moved their changes of work function, which depend strongly on the packing, by about 0.14 eV (12%) on average, and by up to 1.6 eV. Finer k-points moved 16 layers' energies by at most 0.02 eV (0.3% on average). The layer is a perfect crystal with at most three molecules in its cell, on a flat face. So small a cell can space the heads unevenly, which overstates a layer's crowding. A real layer has disordered chains, domains and pinholes, and may rebuild the face, as thiolates do on Cu, Ag and Au by binding adatoms. The search started from the stated form of the head, with acidic protons free to move, so another form may be lower. No barrier to forming the layer, or to its falling apart, was calculated. The energies leave out the entropy that a gas loses on binding, and any solvent, so they don't by themselves say which density forms. ", "face": {"name": "bare Mo(110)", "made": "The slab was cut from the bulk crystal, with 4 atomic layers. The lowest 2 are held at the bulk's places. It keeps the lattice constants of r²SCAN+rVV10, and was relaxed again in each layer's own cell."}, "molecule": {"formula": "C₁₄H₂₆", "smiles": "C#CCCCCCCCCCCCC", "R": "dodecyl"}, "equation": "R–C≡CH → RCC* + ½ H₂", "notation": "* marks what is on the face, and a negative energy is downhill from the clean face and the gas. A tilt is from the face's normal, and the thickness runs from the clean face's highest atom to each molecule's highest, both other than H, and is averaged over the cell's molecules. The change of work function is that of the vacuum level over the face, against that under the slab.", "layers": [{"molecules_per_nm²": 4.77, "area_per_molecule_Å²": 21.0, "molecules_in_the_cell": 1, "k_points": "9×10", "energy_of_the_equation_per_molecule_eV": {"rev-vdW-DF2": -4.3, "r²SCAN+rVV10": -4.57, "optB88-vdW": -4.53, "BEEF-vdW": -3.67}, "energy_per_area_in_rev-vdW-DF2_eV_per_nm²": -20.5, "change_of_work_function_eV": {"rev-vdW-DF2": -0.86, "r²SCAN+rVV10": -0.88, "optB88-vdW": -0.81, "BEEF-vdW": -0.7}, "work_function_of_the_clean_slab_eV": {"rev-vdW-DF2": 4.83, "r²SCAN+rVV10": 4.76, "optB88-vdW": 4.85, "BEEF-vdW": 4.79}, "tilt_of_each_tail_degrees": [33], "thickness_Å": 14.7, "gauche_bonds_within_the_cell's_tails": 0, "each_molecule's_bonds_to_the_face_Å": ["C–Mo 2.00, C–Mo 2.15, C–Mo 2.15, C–Mo 2.17, C–Mo 2.40, C–Mo 2.44"], "packings_relaxed_with_the_potential": 55, "DFT's_other_packings_above_it_eV_per_molecule": [0.16]}, {"molecules_per_nm²": 4.09, "area_per_molecule_Å²": 24.5, "molecules_in_the_cell": 2, "k_points": "5×8", "energy_of_the_equation_per_molecule_eV": {"rev-vdW-DF2": -4.31, "r²SCAN+rVV10": -4.56, "optB88-vdW": -4.52, "BEEF-vdW": -3.72}, "energy_per_area_in_rev-vdW-DF2_eV_per_nm²": -17.6, "change_of_work_function_eV": {"rev-vdW-DF2": -0.86, "r²SCAN+rVV10": -0.88, "optB88-vdW": -0.81, "BEEF-vdW": -0.71}, "work_function_of_the_clean_slab_eV": {"rev-vdW-DF2": 4.84, "r²SCAN+rVV10": 4.77, "optB88-vdW": 4.85, "BEEF-vdW": 4.8}, "tilt_of_each_tail_degrees": [44, 41], "thickness_Å": 13.2, "gauche_bonds_within_the_cell's_tails": 0, "each_molecule's_bonds_to_the_face_Å": ["C–Mo 2.02, C–Mo 2.16, C–Mo 2.17, C–Mo 2.20, C–Mo 2.35, C–Mo 2.38", "C–Mo 2.02, C–Mo 2.16, C–Mo 2.17, C–Mo 2.19, C–Mo 2.38, C–Mo 2.42"], "packings_relaxed_with_the_potential": 78, "DFT's_other_packings_above_it_eV_per_molecule": [0.1, 0.15]}, {"molecules_per_nm²": 3.58, "area_per_molecule_Å²": 28.0, "molecules_in_the_cell": 1, "k_points": "7×9", "energy_of_the_equation_per_molecule_eV": {"rev-vdW-DF2": -4.4, "r²SCAN+rVV10": -4.65, "optB88-vdW": -4.6, "BEEF-vdW": -3.82}, "energy_per_area_in_rev-vdW-DF2_eV_per_nm²": -15.7, "change_of_work_function_eV": {"rev-vdW-DF2": -0.85, "r²SCAN+rVV10": -0.89, "optB88-vdW": -0.82, "BEEF-vdW": -0.72}, "work_function_of_the_clean_slab_eV": {"rev-vdW-DF2": 4.82, "r²SCAN+rVV10": 4.76, "optB88-vdW": 4.85, "BEEF-vdW": 4.79}, "tilt_of_each_tail_degrees": [49], "thickness_Å": 12.0, "gauche_bonds_within_the_cell's_tails": 0, "each_molecule's_bonds_to_the_face_Å": ["C–Mo 2.00, C–Mo 2.16, C–Mo 2.16, C–Mo 2.16, C–Mo 2.42, C–Mo 2.44"], "packings_relaxed_with_the_potential": 71, "DFT's_other_packings_above_it_eV_per_molecule": [0.02, 0.07]}], "between_the_densities": {"molecules_per_nm²_with_the_lowest_energy_per_molecule": {"rev-vdW-DF2": 3.58, "r²SCAN+rVV10": 3.58, "optB88-vdW": 3.58, "BEEF-vdW": 3.58}, "one_density_is_within_0.05_eV_of_the_lowest_in_every_method": true, "energy_of_each_added_molecule_eV": {"from 3.58 to 4.09 per nm²": {"rev-vdW-DF2": -3.7, "r²SCAN+rVV10": -4.0, "optB88-vdW": -4.0, "BEEF-vdW": -3.0}, "from 4.09 to 4.77 per nm²": {"rev-vdW-DF2": -4.2, "r²SCAN+rVV10": -4.6, "optB88-vdW": -4.5, "BEEF-vdW": -3.3}}, "note": "An added molecule's energy is a small difference between two layers, which magnifies their errors several times."}, "structure_of_one_layer": {"molecules_per_nm²": 4.77, "cell_Å": [[0.908, 5.134, 0.0], [-3.63, 2.567, 0.0], [0.0, 0.0, 42.0]], "atoms_Å": ["Mo -2.72 3.85 1.00 held", "Mo -1.82 5.13 3.22 held", "Mo -1.82 1.27 5.44", "Mo -0.90 2.56 7.62", "Mo 0.00 3.85 1.00 held", "Mo 0.00 0.00 3.22 held", "Mo -2.72 3.85 5.45", "Mo -1.84 5.16 7.75", "Mo -1.82 1.28 1.00 held", "Mo -0.91 2.57 3.22 held", "Mo -0.00 3.85 5.46", "Mo 0.01 -0.00 7.63", "C -0.53 4.23 8.93", "C 0.55 3.42 9.33", "C 0.80 3.12 10.80", "C 2.01 3.83 11.42", "C 2.18 3.43 12.88", "C 3.40 4.02 13.58", "C 3.53 3.57 15.03", "C 4.77 4.12 15.75", "C 4.88 3.63 17.19", "C 6.11 4.17 17.92", "C 6.23 3.68 19.36", "C 7.45 4.21 20.11", "C 7.56 3.71 21.54", "C 8.77 4.27 22.29", "H -0.11 3.40 11.38", "H 0.94 2.03 10.91", "H 2.92 3.56 10.84", "H 1.89 4.93 11.33", "H 1.27 3.70 13.45", "H 2.24 2.32 12.94", "H 4.32 3.75 13.02", "H 3.35 5.13 13.54", "H 2.62 3.87 15.59", "H 3.56 2.46 15.06", "H 5.68 3.83 15.19", "H 4.74 5.22 15.73", "H 4.91 2.52 17.21", "H 3.97 3.92 17.75", "H 6.09 5.28 17.91", "H 7.03 3.88 17.36", "H 6.25 2.57 19.37", "H 5.31 3.95 19.92", "H 8.37 3.94 19.55", "H 7.42 5.32 20.11", "H 7.61 2.60 21.54", "H 6.63 3.97 22.09", "H 9.71 4.02 21.76", "H 8.71 5.37 22.35", "H 8.84 3.88 23.31"]}, "run_times": ["rev-vdW-DF2 relaxation of a molecule in VASP, with the learned potential PET-MAD-S choosing the steps (40 atoms): 304 s on 32 vCPUs (Intel Xeon).", "single points of a molecule in VASP, in rev-vdW-DF2, optB88-vdW, BEEF-vdW (40 atoms): 408 s on 32 vCPUs (AMD EPYC).", "single points of a molecule in VASP, in r²SCAN+rVV10 (40 atoms): 608 s on 32 vCPUs (AMD EPYC).", "rev-vdW-DF2 relaxation of a molecule in VASP, with the learned potential PET-MAD-S choosing the steps (2 atoms): 160 s on 8 vCPUs (AMD EPYC).", "single points of a molecule in VASP, in rev-vdW-DF2, optB88-vdW, BEEF-vdW (2 atoms): 206 s on 8 vCPUs (AMD EPYC).", "single points of a molecule in VASP, in r²SCAN+rVV10 (2 atoms): 183 s on 8 vCPUs (AMD EPYC).", "search over packings with the learned potential PET-MAD-S and D3, 2 runs (51 to 55 atoms): 186 to 200 s each on 16 vCPUs (Intel Xeon).", "rev-vdW-DF2 relaxation in VASP, with the learned potential PET-MAD-S choosing the steps, 9 runs (51 to 106 atoms): 792 to 4,415 s each on 32 vCPUs (AMD EPYC, Intel Xeon).", "rev-vdW-DF2 relaxation in VASP, with the learned potential PET-MAD-S choosing the steps, 9 runs (12 to 28 atoms): 828 to 3,658 s each on 16 vCPUs (AMD EPYC).", "single points in VASP, in rev-vdW-DF2, optB88-vdW, BEEF-vdW, 6 runs (51 to 106 atoms): 1,138 to 4,790 s each on 32 vCPUs (AMD EPYC, Intel Xeon).", "single points in VASP, in r²SCAN+rVV10, 6 runs (12 to 106 atoms): 1,374 to 7,096 s each on 32 vCPUs (AMD EPYC, Intel Xeon).", "single points in VASP, in rev-vdW-DF2, with spin, 3 runs (51 to 106 atoms): 420 to 1,636 s each on 32 vCPUs (AMD EPYC, Intel Xeon).", "single points in VASP, in rev-vdW-DF2, optB88-vdW, BEEF-vdW, 6 runs (12 to 28 atoms): 2,271 to 6,617 s each on 16 vCPUs (AMD EPYC).", "search over packings with the learned potential PET-MAD-S and D3 (106 atoms): 473 s on 32 vCPUs (AMD EPYC)."]}